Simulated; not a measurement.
{"series": "The size of vanadium on a site of Zn in crystals with a gap, at the charge +1", "what_changes": "the host", "about": "These values are gathered from the members' own records, and the series may have further members that aren't given here. A pair of members is compared in the methods that have both. The methods disagree on it if two put it in opposite orders, each by more than any stated margin, and it's otherwise too close to tell if one is within that margin. Signs are counted likewise. A percentage is null where the mean size is within the margin. Agreement between methods doesn't show that they're right.", "quantities": [{"quantity": "the relaxation volume with the Fermi level tied to the conduction band's edge, in Å³", "methods_and_checks": ["Plane-wave PAW DFT, from supercells' stresses, with each method on its own lattice. Against measurements, and as a share of their mean size, HSE06 missed the volumes of 12 dopants in Si, Ge, GaAs and diamond by 20% on average, the pressure shifts of 16 levels in Si, Ge, GaAs and InP by 19%, and the traceless dipoles of 6 defects in Si and diamond by 26%, with every clear sign right. Most of those levels' shifts are largely the band's own. No other host was checked, and so no oxide or nitride."], "members": [{"member": "wurtzite ZnO", "HSE06": 5.1, "DD-r²SCAN": 5.3, "r²SCAN": 4.8}, {"member": "zinc-blende ZnS", "HSE06": 15.2, "DD-r²SCAN": 15.5, "r²SCAN": 14.7}, {"member": "zinc-blende ZnTe", "HSE06": 25.4, "DD-r²SCAN": 25.4, "r²SCAN": 24.1}], "agreement": {"margin": 0.7, "all methods": {"on_each_member's_sign": {"agree": 3, "disagree": 0}, "on_each_pair's_order": {"agree": 3, "disagree": 0}}, "DD-r²SCAN against HSE06": {"on_each_member's_sign": {"agree": 3, "disagree": 0}, "on_each_pair's_order": {"agree": 3, "disagree": 0}, "mean_difference": 0.167, "mean_absolute_difference_as_percent_of_the_mean_size": 1.1, "mean_absolute_difference_in_changes_between_members_as_percent_of_their_mean_size": 1.5}, "r²SCAN against HSE06": {"on_each_member's_sign": {"agree": 3, "disagree": 0}, "on_each_pair's_order": {"agree": 3, "disagree": 0}, "mean_difference": -0.7, "mean_absolute_difference_as_percent_of_the_mean_size": 4.6, "mean_absolute_difference_in_changes_between_members_as_percent_of_their_mean_size": 4.9}}}]}